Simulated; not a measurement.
{"property": "segregation of a dopant, solute or vacancy to a planar fault", "host": "Ru", "host_structure": "hcp", "fault": "coherent twin boundary on (1 0 -1 2)", "guest": "Sc on a site of Ru", "series": ["Guests on sites of Ru at the coherent twin boundary on (1 0 -1 2) in hcp Ru"], "definition": "A segregation energy is that of the cell with the guest at a site, less that with it at the reference, 8.2 Å from the fault's middle. A negative one means that the fault binds the guest. The crystal is mirrored across the boundary.", "method": "r²SCAN, with plane waves and PAW, in a fixed periodic cell of 264 sites, in which the faults lie 17 Å apart and the guest 10.3 Å from its images. The learned potential PET-MAD, which knows no charge, relaxed 15 starts, with the guest or its neighbours pushed off each site. r²SCAN relaxed every atom, from each ideal site, keeping each start's symmetry. The plane waves faded out smoothly about a cutoff of 450 eV, with Gaussian smearing of 0.2 eV, and energies are taken to zero width. It was relaxed on 3×3×1 k-points, and its energy is on 6×6×2. The DFT code's search for lower electronic states ran on each final structure, on the coarser mesh, and included magnetic ones. PBEsol and RPBE repeated the main sites as single points on r²SCAN's structures, at 360 and 360 eV. The structures were scaled by 0.996 for PBEsol and 1.011 for RPBE, which brings the pure host to that functional's own volume. There is no spin–orbit coupling, and no vibration or temperature. Neighbours are listed out to 3.22 Å, or to 1.22 times the nearest one's distance if that is more.", "known_errors": "These segregation energies haven't been checked against measurements. Wider or longer cells, or denser k-meshes, moved the energies of ten substitutional solutes in nonmagnetic elemental metals by 0.005 eV (5%) on average, and at most by 0.02. Larger cells weren't tried in compounds. A search with three times the starts and no symmetry changed one of 13 cases drawn at random, none of them an interstitial, by over 0.01 eV. That was Ni in TiN, by 0.06, which can leave its site in several directions. A metal's expansion is an estimate, corrected by the finer mesh's stress and a guessed stiffness, and can differ by 0.05 Å from its relaxed structure's.", "doubts": ["Some of these results are doubtful; see the notes after them."], "segregation_energy_on_the_tighter_site_in_the_fault's_middle_plane_eV": {"r2SCAN": 0.087, "PBEsol": 0.067, "RPBE": 0.113}, "agreement": "The methods agree on the sign. They span 0.046, or 52% of their mean size.", "lowest_site_near_the_fault": {"height_ang": 0.0, "segregation_energy_eV": {"r2SCAN": -0.847, "PBEsol": -0.859, "RPBE": -0.807}}, "sites": [{"height_ang": 0.0, "segregation_energy_eV": {"r2SCAN": 0.087, "PBEsol": 0.067, "RPBE": 0.113}, "r2SCAN": {"without_the_guest": {"neighbours_ang": "4 Ru at 2.530, 1 Ru at 2.589, 4 Ru at 2.641, 2 Ru at 2.704", "bader_charge_e": -0.01}, "neighbours_ang": "4 Ru at 2.574, 4 Ru at 2.672, 1 Ru at 2.702, 2 Ru at 2.795", "move_off_the_site_ang": 0.03, "bader_charge_e": 1.43, "segregation_on_the_coarser_mesh_eV": 0.086}}, {"height_ang": 0.0, "segregation_energy_eV": {"r2SCAN": -0.847, "PBEsol": -0.859, "RPBE": -0.807}, "r2SCAN": {"without_the_guest": {"neighbours_ang": "1 Ru at 2.589, 4 Ru at 2.669, 2 Ru at 2.704, 4 Ru at 2.928, 2 Ru at 2.934", "bader_charge_e": 0.01}, "neighbours_ang": "1 Ru at 2.625, 2 Ru at 2.733, 4 Ru at 2.781, 4 Ru at 2.960, 2 Ru at 2.977", "move_off_the_site_ang": 0.01, "bader_charge_e": 1.54, "segregation_on_the_coarser_mesh_eV": -0.842}}, {"height_ang": -1.31, "segregation_energy_eV": {"r2SCAN": -0.381}, "r2SCAN": {"without_the_guest": {"neighbours_ang": "1 Ru at 2.619, 2 Ru at 2.641, 2 Ru at 2.647, 2 Ru at 2.669, 2 Ru at 2.704, 2 Ru at 2.715, 1 Ru at 2.802", "bader_charge_e": -0.01}, "neighbours_ang": "2 Ru at 2.653, 1 Ru at 2.716, 2 Ru at 2.731, 2 Ru at 2.749, 2 Ru at 2.769, 2 Ru at 2.805, 1 Ru at 2.943", "move_off_the_site_ang": 0.11, "bader_charge_e": 1.5, "segregation_on_the_coarser_mesh_eV": -0.391}}, {"height_ang": -7.66, "segregation_energy_eV": {"r2SCAN": 0.03}, "r2SCAN": {"without_the_guest": {"neighbours_ang": "3 Ru at 2.635, 2 Ru at 2.644, 1 Ru at 2.652, 4 Ru at 2.704, 2 Ru at 2.709", "bader_charge_e": 0.0}, "neighbours_ang": "3 Ru at 2.695, 3 Ru at 2.712, 6 Ru at 2.755", "move_off_the_site_ang": 0.01, "bader_charge_e": 1.5, "segregation_on_the_coarser_mesh_eV": 0.037}}, {"height_ang": -8.18, "role": "the reference", "stands_at_eV": 0.0, "r2SCAN": {"without_the_guest": {"neighbours_ang": "4 Ru at 2.637, 2 Ru at 2.654, 2 Ru at 2.697, 2 Ru at 2.704, 2 Ru at 2.709", "bader_charge_e": 0.0}, "neighbours_ang": "2 Ru at 2.700, 2 Ru at 2.704, 2 Ru at 2.713, 2 Ru at 2.751, 4 Ru at 2.756", "move_off_the_site_ang": 0.0, "bader_charge_e": 1.5}}], "relaxation_volume_at_the_reference_from_the_cell's_pressure_r2SCAN_ang3": 4.8, "clean_fault_r2SCAN": {"energy_mJ_per_m2": 981, "expansion_along_the_normal_ang": 0.09, "volume_for_each_site_ang3": 13.57}, "perfect_crystal_r2SCAN": {"space_group": "P6_3/mmc (194)", "unstrained_cell_to_which_the_indices_refer": {"a_ang": 2.704, "b_ang": 2.704, "c_ang": 4.263, "alpha": 90.0, "beta": 90.0, "gamma": 120.0}, "bulk_modulus_at_fixed_shape_and_sites_GPa": 338}, "structures_r2SCAN": {"about": "The atoms are those nearest the guest, in Å from it, with z along the fault's normal.", "cell_ang": [[8.113, -6.333, 0.0], [8.113, 6.333, 0.0], [0.0, 0.0, 34.85]], "at_a_height_of_0.0_ang": ["Sc 0.000 0.000 0.000", "Ru -1.384 -0.919 -1.965", "Ru -1.384 -0.919 1.965", "Ru 1.384 -0.919 -1.965", "Ru 1.384 -0.919 1.965", "Ru -1.382 1.862 -1.327", "Ru -1.382 1.862 1.327", "Ru 1.382 1.862 -1.327", "Ru 1.382 1.862 1.327", "Ru 0.000 -2.702 0.000", "Ru 2.795 -0.020 0.000", "Ru -2.795 -0.020 0.000", "Ru 0.000 0.827 -3.415", "Ru 0.000 0.827 3.415", "Ru 0.000 3.698 0.000", "Ru 2.676 -2.602 0.000", "Ru -2.676 -2.602 0.000", "Ru 0.000 -2.895 -2.901", "Ru 0.000 -2.895 2.901", "Ru -2.701 0.846 -3.454", "Ru -2.701 0.846 3.454", "Ru 2.701 0.846 -3.454", "Ru 2.701 0.846 3.454", "Ru 0.000 3.421 -2.925", "Ru 0.000 3.421 2.925", "Ru 4.066 -0.919 -1.964", "Ru 4.066 -0.919 1.964", "Ru -4.066 -0.919 -1.964", "Ru -4.066 -0.919 1.964", "Ru -2.719 3.733 0.000"], "at_the_reference": ["Sc 0.000 0.000 0.000", "Ru 0.000 2.643 0.544", "Ru 0.000 -0.293 -2.686", "Ru -1.379 0.885 2.151", "Ru 1.379 0.885 2.151", "Ru 1.376 -2.064 -1.097", "Ru -1.376 -2.064 -1.097", "Ru 1.372 -1.774 1.593", "Ru -1.372 -1.774 1.593", "Ru 2.756 0.005 -0.003", "Ru -1.382 1.756 -1.614", "Ru 1.382 1.756 -1.614", "Ru -2.756 0.005 -0.003", "Ru 0.000 -0.860 3.641", "Ru -2.693 2.578 0.521", "Ru 2.693 2.578 0.521", "Ru 2.694 -0.282 -2.617", "Ru -2.694 -0.282 -2.617", "Ru 0.000 -3.734 0.520", "Ru 0.000 2.862 3.152", "Ru 0.000 -2.862 -3.157", "Ru 2.706 -0.864 3.665", "Ru -2.706 -0.864 3.665", "Ru -1.349 4.321 -1.063", "Ru 1.349 4.321 -1.063", "Ru -4.058 0.859 2.111", "Ru 4.058 0.859 2.111", "Ru 2.707 -3.753 0.520", "Ru -2.707 -3.753 0.520", "Ru 4.060 -2.024 -1.075"]}, "notes_on_the_results": {"doubts": ["The two farthest sites differ by 0.030 eV, or 4% of the largest energy near the fault, so the reference is that uncertain."]}, "run_times": ["r²SCAN relaxation of the perfect crystal, in the DFT code (2 atoms): 19 s on 8 vCPUs (AMD EPYC).", "a search of a boundary's structures on the learned potential PET-MAD (44 atoms): 78 s on 16 vCPUs (AMD EPYC).", "r²SCAN relaxation of a fault, with single points of it and of the perfect crystal, in the DFT code (44 atoms): 1,285 s on 16 vCPUs (AMD EPYC).", "a search of a guest's sites and forms on the learned potential PET-MAD (264 atoms): 59 s on 16 vCPUs (Intel Xeon).", "r²SCAN runs of the wide cell without a guest, in the DFT code, 2 runs (264 atoms): 527 to 813 s each on 16 vCPUs (AMD EPYC, Intel Xeon).", "r²SCAN relaxation and single point of a guest at one site, in the DFT code, 5 runs (264 atoms): 187 to 199 s each on one H200.", "PBEsol search for the perfect crystal's volume, in the DFT code (2 atoms): 7 s on 8 vCPUs (AMD EPYC).", "PBEsol single points on r²SCAN's structures, in the DFT code, 3 runs (264 atoms): 1,849 to 2,935 s each on 32 vCPUs (AMD EPYC, Intel Xeon).", "RPBE search for the perfect crystal's volume, in the DFT code (2 atoms): 9 s on 8 vCPUs (AMD EPYC).", "RPBE single points on r²SCAN's structures, in the DFT code, 3 runs (264 atoms): 2,319 to 4,693 s each on 32 vCPUs (AMD EPYC, Intel Xeon)."]}